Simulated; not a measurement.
{"series": "Thermal ALD from TiCl4 and SiH3N(CH3)2", "what_changes": "the film or its face", "about": "These values are gathered from the members' own records, and the series may have further members that aren't given here. A pair of members is compared in the methods that have both. The methods disagree on it if two put it in opposite orders, each by more than any stated margin, and it's otherwise too close to tell if one is within that margin. Signs are counted likewise. A percentage is null where the mean size is within the margin. Agreement between methods doesn't show that they're right.", "quantities": [{"quantity": "the width of the film's window of self-limited growth up to 400 °C, in K (25 for each temperature in it)", "methods_and_checks": ["Our own mean-field simulations of thermal ALD on one face of the film, every 25 °C from 50 to 650 °C, with rate constants from plane-wave DFT: rev-vdW-DF2's structures and vibrations, and each functional's single points. Doses are 10 Pa of the precursor for 2 s and 100 Pa of each co-reactant for 10 s. optB88-vdW is close kin to rev-vdW-DF2, and RPBE has no dispersion, which can give a molecule a false barrier to landing. The model has only the film's own surface and buries free carbon only where a quantity says so, so it can miss the decomposition that ends a real window. It assumes that by-products never return, so that an uphill cycle can run, that a dose of Si or B limits itself, and that just one layer of a compound film can react in a cycle, and mixes freely. It also assumes that H and a co-reactant's own species don't crowd the precursor's, though in DFT's layers they do. Many windows rest on that, so a note gives rev-vdW-DF2's value with shared crowding where it differs. Each cycle has its own list of steps, whose choice can change a carbon-bearing precursor's growth hundreds of times, and decide whether there is any. A full layer can jam, since a step's products need their whole size in it, which can give a false lack of growth. Growth can be very sensitive to those sizes: making one residue 7% smaller cut one cycle's a hundredfold, and giving fragments that differ only in H their own sizes, in place of one, moved some onsets by over 200 K, in several functionals alike. Growth counts as the film's where it's near its composition, the precursor doesn't go on depositing with its residues, and no one foreign solid stays favoured, with over one atom a nm² of its foreign elements on the face, through all the doses (in unlimited growth, the precursor's) of the last cycle, or of most of the last ones where they swing. One usually is after some dose, so a real film may be impure. Growth doesn't count as self-limited where a longer dose of the precursor, or of a co-reactant with Al or Zn, was found to raise the deposit steeply, to several layers. All four functionals put every checked deposition from a halide, a carbonyl or RuO4 too far uphill, by about half of its enthalpy's mean size, so a lack of growth, or etching, may be false even where they agree. This model missed our pass mark against published processes (70% of each outcome right, and temperatures within 50 K, better than guessing their median and 75% in order). So did an earlier version, whose cases guided its changes. It ran at its own doses, on flat faces, and is fitted to no case, but wasn't built blind to any. Growth counted, self-limited or not, at any temperature that the paper tried, unless one foreign solid stayed favoured. The figures are rev-vdW-DF2's. Its new cases are too few for a pass. Of 6 processes that grew the metal, it grew it in 3, but all of those are just old cases with one more dose. In 6 that grew an oxide or a nitride, it grew no metal, but nothing else either. For 7 precursors, its temperatures of decomposition were a mean 219 K from the published ones (42% of the absolute temperature; +162 K with its sign), or 120 K (23%; +40 K) if their carbon can become graphite, against 85 K for guessing their median. Many of the published ones are only upper bounds, and one is disputed. On the old cases, which are no test of the changes, it grew the metal in 19 of the 24 that did (RPBE in 4, and rev-vdW-DF2 in 2 if every adsorbate crowds every other), and wrongly in 3 of the 11 that didn't. It was off by 78 K (16%; +58 K) in 18 lowest reported temperatures of growth, against 47 K for guessing, and by 267 K (50%; +255 K) in 8 of decomposition, or 126 K (24%; +37 K) with graphite, against 86 K. Temperatures outside 50 to 650 °C count as those ends, and without graphite 9 of the 15 precursors didn't decompose below 650 °C. Most of the processes that grew the metal burn the ligands of Ru, Rh or Ir, and none confirms the model's growth from a chloride, or of a silicide or an aluminide. The model also missed our pass mark on published processes for Co, Cu, Ni, Pt, W and four nitrides, with no silicide or aluminide among them. They were listed beforehand, but the model was then changed after runs on closely related cycles, and a few weren't calculated. In rev-vdW-DF2 it grew the metal in 13 of 15 that did (7 if every adsorbate crowds every other, and 4 in RPBE), though two of those were only a Cu precursor's own decomposition. The count stayed at 13 until more of nitrogen's steps were added, which made it 14, but that came after these results had been seen, so the gain is no test. It grew the metal in just 2 of 12 more that had been set aside as poorer tests. It grew a conducting nitride in 2 of 10 that did, and only from 450 °C. Of 28 that gave an oxide, another nitride or nothing, it wrongly grew the conductor in 11 (4 with that crowding), and nothing in 14. With O₂ or O₃ as the only co-reactant, all 12 processes of Co, Cu, Ni and W really gave oxides, but it gave the metal in 7. It was off by a mean 122 K (23% of the absolute temperature; +89 K with its sign) in 11 lowest reported temperatures of growth, most of all on the nitrides, against 79 K for guessing their median. In 11 temperatures of decomposition, many only bounds and none on Cu or Ni, it was off by 264 K (51%; +264 K), or 135 K (26%; +84 K) with graphite, against 66 K. Those figures count as 650 °C the 2 that didn't grow below that, and the 7 that didn't decompose (1 with graphite)."], "members": [{"member": "C49-TiSi₂(021)", "note": "With shared crowding, 75 K. ", "rev-vdW-DF2": 0.0, "r²SCAN+rVV10": 0.0, "optB88-vdW": 0.0, "RPBE": 0.0}, {"member": "C54-TiSi₂(111)", "note": "Near or below the simulated amounts of C* and Si*, DFT's layers rebuild the face or react, so their saturation is unsure, and a real face may go on reacting.", "rev-vdW-DF2": 0.0, "r²SCAN+rVV10": 0.0, "optB88-vdW": 0.0, "RPBE": 0.0}, {"member": "C54-TiSi₂(131)", "note": "With shared crowding, 25 K. Near or below the simulated amounts of Si*, DFT's layers rebuild the face or react, so their saturation is unsure, and a real face may go on reacting.", "rev-vdW-DF2": 0.0, "r²SCAN+rVV10": 0.0, "optB88-vdW": 0.0}, {"member": "TiSi(210)", "rev-vdW-DF2": 0.0, "r²SCAN+rVV10": 0.0, "optB88-vdW": 0.0, "RPBE": 0.0}, {"member": "Ti₅Si₃(0001)", "note": "TiCl3 leaves as fast as its vapour pressure in the model allows at 225 °C in optB88-vdW. That rate is an upper bound, and the pressure can be several powers of ten off, so any etching, onset or end of growth there is unsure. Up to 400 °C the film is etched as TiCl3 in only some functionals (350 to 400 °C in RPBE), so that may be their error.", "rev-vdW-DF2": 0.0, "r²SCAN+rVV10": 0.0, "optB88-vdW": 0.0, "RPBE": 0.0}]}]}